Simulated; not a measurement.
{"formula": "La2GaSbO7", "space_group": "Imma", "property": "effective masses", "method": {"name": "r²SCAN without spin–orbit coupling or phonons, as the bare bands' conductivity masses, averaged over each edge's carriers at 300 K", "program": "The DFT code and BoltzTraP2 26.3.1", "known_error": "We have no test on bands as narrow as its holes', whose masses depend strongly on the functional, and whose real carriers often hop as small polarons, while in our tests the electrons' masses of 12 semiconductors were 8% off HSE06's."}, "notes": ["A carrier's mass is the harmonic mean over directions.", "The distance to the next band is the least at one k-point, among the states within 0.1 eV of the edge.", "Coordinates of k are in the reciprocal axes of the conventional cell.", "The remaining notes are on the crystal's structure and ground state.", "The gap in r²SCAN is typically 20 to 30% too narrow, by our tests."], "caution": "Some of these results are doubtful; see the notes after them.", "structure": {"cell": {"a": 7.402, "b": 7.509, "c": 10.539}, "sites": [["La", "4a", 0, 0, 0], ["La", "4c", 0.25, 0.25, 0.25], ["Ga", "4d", 0.25, 0.25, 0.75], ["Sb", "4b", 0, 0, 0.5], ["O", "4e", 0, 0.25, 0.1258], ["O", "4e", 0, 0.25, 0.4267], ["O", "4e", 0, 0.25, 0.8265], ["O", "16j", 0.1969, 0.045, 0.6244]], "relaxed_in": "r²SCAN", "starting_structure": "a guess, made by putting other elements into another crystal's structure, and relaxing or resizing it with learned potentials"}, "values": {"electron_mass_mₑ": 0.38, "electron_masses_by_direction_mₑ": {"along a": 0.36, "along c": 0.38, "along b": 0.39}, "electron_density_of_states_mass_mₑ": 0.37, "effective_density_of_conduction_states_at_300_K_per_cm3": 5.6e+18, "conduction_bottom_at": "Γ", "distance_to_the_next_conduction_band_eV": 1.74, "hole_mass_mₑ": 5.4, "hole_masses_by_direction_mₑ": {"along b": 3.3, "along a": 5.6, "along c": 14}, "hole_density_of_states_mass_mₑ": 9.0, "effective_density_of_valence_states_at_300_K_per_cm3": 6.8e+20, "valence_top_at": "near k = (0.58, 0, 0)", "distance_to_the_next_valence_band_eV": 0.06}, "ground_state": {"method": "r²SCAN", "program": "dft", "energy_above_hull_meV_per_atom": 22, "magnetic_order": "none"}, "notes_on_the_results": {"notes": ["HSE06 puts the valence top at Γ, so the holes' masses may differ from these."]}, "run_times": {"this_property": ["r²SCAN single point with band energies, 6 runs (22 atoms, 3×3×3 k-mesh): from 9 s (bands at 38 k-points) to 29 s (bands at 320 k-points) on 16 vCPUs (AMD EPYC), summing to 1.8 min.", "r²SCAN single point with band energies (22 atoms, 3×3×3 k-mesh, bands at 1 k-point): 7 s on 4 vCPUs (AMD EPYC).", "BoltzTraP2, band interpolation and Boltzmann transport (22 atoms, 5 bands, 471 irreducible k-points): 16 s on 4 vCPUs (AMD EPYC).", "Together these used 30 vCPU-minutes."]}}